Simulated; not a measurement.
{"formula": "La5Ge3N9", "space_group": "Aea2", "property": "band gap", "method": {"name": "HSE06, without phonons or spin–orbit coupling, but for the values that name the coupling", "program": "dft", "known_error": "In our tests on 150 semiconductors to which it gave 1 to 4 eV, HSE06 missed the measured gap by 0.3 eV on average, and was up to about 1 eV too narrow in ionic ones."}, "notes": ["HSE06's band edges were sought on its k-mesh, at points where the ground state's bands lie at or near their edges, and where its own levels pointed to a narrower gap. So a place that symmetry doesn't fix is usually taken from those bands, and is only rough.", "Coordinates of k are in the reciprocal axes of the conventional cell."], "values": {"band_gap_eV": 3.13, "gap_type": "indirect", "valence_top_at": "Γ", "conduction_bottom_at": "near k = (0, 0, 0.67)", "least_direct_gap_eV": 3.25, "least_direct_gap_at": "zone-boundary point k = (0, 1, 0)", "band_gap_with_spin_orbit_eV": 3.13}, "structure": {"cell": {"a": 16.454, "b": 11.774, "c": 10.812}, "sites": [["La", "4a", 0, 0, 0], ["La", "4a", 0, 0, 0.4128], ["La", "8b", 0.1111, 0.0003, 0.7046], ["La", "8b", 0.1258, 0.2384, 0.9346], ["La", "8b", 0.1298, 0.2431, 0.5056], ["La", "8b", 0.1613, 0.0138, 0.2094], ["Ge", "8b", 0.0156, 0.2597, 0.2093], ["Ge", "8b", 0.2268, 0.2711, 0.2153], ["Ge", "8b", 0.2483, 0.4651, 0.9622], ["N", "8b", 0.001, 0.1394, 0.5749], ["N", "8b", 0.0034, 0.3515, 0.349], ["N", "8b", 0.0511, 0.368, 0.7036], ["N", "8b", 0.1235, 0.2137, 0.1892], ["N", "8b", 0.1495, 0.0371, 0.4376], ["N", "8b", 0.15, 0.0318, 0.9639], ["N", "8b", 0.1998, 0.157, 0.693], ["N", "8b", 0.2344, 0.3965, 0.1146], ["N", "8b", 0.2451, 0.331, 0.3689]], "relaxed_in": "r²SCAN", "starting_structure": "a guess, made by putting other elements into another crystal's structure, and relaxing or resizing it with learned potentials"}, "ground_state": {"method": "r²SCAN", "program": "dft", "energy_above_hull_meV_per_atom": 0, "band_gap_eV": 2.42, "magnetic_order": "none"}, "notes_on_the_results": {"notes": ["Spin–orbit coupling doesn't change the gap in r²SCAN on this structure, and so is taken not to change HSE06's."]}, "run_times": {"this_property": ["HSE06 single point with band energies (68 atoms, 9 k-points, bands at 5 k-points): 78 s on 32 vCPUs (AMD EPYC).", "r²SCAN+SOC single point with band energies (68 atoms, 16 k-points, with a search for the band edges over many further k-points): 9.8 min on 16 vCPUs (AMD EPYC).", "Together these used 3.3 vCPU-hours.", "Of these, the runs added for a study of the band edges with spin–orbit coupling (methods run: r²SCAN+SOC) used 2.6 vCPU-hours.", "A calculation may also rest on runs that weren't added for it."]}}